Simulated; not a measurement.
{"reaction": "MoO2(acac)2 + C6H5OH → MoO(OC6H5)(acac)2(OH)", "site": "C6H5OH stands for a phenolic hydroxyl. The surface is an oxidised carbon mask, or a resist.", "what": "Addition across Mo=O. It breaks H–O, and makes Mo–O and H–O.", "abbreviations": {"acac": "acetylacetonate, C5H7O2"}, "about": "In area-selective deposition, unwanted growth often starts at a few sites or flaws of the surface that should stay bare. This is one first reaction at such a site, of a precursor, a fragment of one, an inhibitor, a co-reactant or a by-product. The second reactant is a small molecule that stands for one site of a surface, and its other groups only cap the bonds that would go on into the solid. It's free in the gas, so it lacks the solid's stiffness, crowding and neighbouring sites, and a cap that bends round and binds can set a value or a trend. Each molecule is taken as a monomer, though some dimerise, as many of Al's do. The entropies and rates are those of two free molecules, so they don't give a chance of sticking to a surface. The reaction was listed by rule, so the same pair may react faster in another way, and its molecules may never have been made. A complex may be held by a cap, and needn't be the lowest. Formulas show which atoms were joined at the start, and no multiple bonds.", "method": {"program": "PySCF 2.15.1, in Gaussian basis sets with density fitting. Elements beyond Kr have scalar-relativistic core potentials, and lighter ones no relativity.", "search": "The learned potential OrbMol-v2 searched each molecule's shapes, conformers and spins. It sought the path from random guesses with the bonds half made, and by drawing the free molecules together, and followed each saddle down on both sides. Isomers of one complex are taken to interconvert freely.", "structures": "The lowest few forms of each molecule and the lowest path's saddles were relaxed in ωB97X-D3(BJ), in def2-TZVP with def2-SVP on C and H. So were that path's intermediates, and the reactants' complex and the deepest one where the potential binds them by over 34 kJ/mol, in one whole spin. That functional also gave the harmonic vibrations (by finite differences), the dipoles, the Mayer bond orders and the Hirshfeld charges, whose free atoms are spherical, spin-restricted Hartree–Fock ones.", "energies": "Single points on those structures in def2-TZVPD, with no counterpoise correction. ωB97M-V is the main method, and each molecule has the spin that is lowest in it. Open shells are unrestricted, and so is a singlet saddle, pair's complex or molecule with a partly filled d shell, where ωB97X-D3(BJ) finds that lower. Those states were tested for stability only in that functional, from which the others start. The d⁰ molecules of Cr, Ru and Os were tested too, unless a doubt says otherwise, but are taken as open shells only where all four functionals prefer that by 8 kJ/mol or more, since exact exchange favours it. Other singlet molecules are restricted and untested. r²SCAN has no exact exchange, and usually puts barriers too low. Spin–orbit coupling is left out, but for the levels of free O, OH and halogen atoms, which are from separate first-order PBE0 runs in our DFT code.", "thermal_terms": "Ideal gases at 1 bar, of rigid rotors with unscaled harmonic vibrations, each in one conformer. The entropy of modes under about 100 cm⁻¹ is damped by Grimme's formula. All the methods share these terms.", "rates": "Transition-state theory from the free reactants over each saddle, with Eckart's tunnelling. That is in series with their meeting, as hard spheres 5 Å across, and with the products' parting, by detailed balance with such a meeting (or for a single product, with its falling apart at kT/h). They're forward rates, in the limit of high pressure, with any complex in a steady state. An error of 10 kJ/mol changes one eightfold at 300 °C. The shared entropies' error can be tenfold too, and isn't in the spread."}, "known_errors": ["Against measurements on small molecules, ωB97M-V missed three of our five marks. Its reaction enthalpies are off by 7 kJ/mol on average (8%) in 27 cases with no transition metal, which passed, and by 20 (24%) in 14 with one, which missed. Its 16 rates of abstraction are off threefold on average, which passed. Its 12 other rates are off twentyfold, and their changes between like cases by 106%, which missed. The worst are its only two of transition metals: Ti(NMe2)4 with NH3 is ten million times too slow, for no known reason, and Fe(CO)4 with H2, which changes spin, 20,000 times too fast. Its 20 activation energies are off by 7 kJ/mol (42%), which missed. In that order CCSD(T), which lacks that Ti case, is off by 6%, 16%, elevenfold, eightfold and 21%. Four more cases have no calculated rate. Nearly all the rates are of silanes and germanes, and none is of Mo, W, Ru, Rh or Ir, nor of an exchange between centres, a silylation, an addition to an oxo or a transfer of O.", "In 47 random cases with a rate, most of them small, a separate search from other random starts gave one over ten times higher in 1 (2%), by 300,000 times, and over ten times lower in 2.", "DFT refines only the potential's lowest saddle for a stage, unless that fails. ", "No site's model was checked against a measurement on a surface. So a small difference between two sites may be chance."], "molecules": {"MoO2(acac)2": {"spin": "singlet", "charges_e": ["Mo +0.93"], "dipole_D": 7.13, "symmetry_number": 2}, "C6H5OH": {"spin": "singlet", "reacting_bonds": ["H–O 0.96 Å, order 0.96"], "dipole_D": 1.35, "symmetry_number": 1}, "MoO(OC6H5)(acac)2(OH)": {"search": "This form is from a further search, which started from a like molecule's form. It's 14 kJ/mol under the first search's in ωB97M-V, from which the path was sought.", "spin": "singlet", "reacting_bonds": ["Mo–O 1.88 Å, order 0.97", "H–O 1.01 Å, order 0.86"], "charges_e": ["Mo +0.99"], "dipole_D": 7.75, "symmetry_number": 1}}, "the_parted_bond_in_the_product": "H–O 3.51 Å, order 0.00", "reaction_enthalpy_at_298_K_kJ_mol": {"ωB97M-V": 8.4, "PW6B95-D3(BJ)": 4.3, "PBE0-D3(BJ)": -1.6, "r²SCAN-D4": -8.6, "range": "17.0 kJ/mol, of values near zero", "signs": "differ"}, "of_which_zero_point_kJ_mol": 1.2, "reaction_entropy_at_298_K_J_mol_K": -190.5, "ωB97M-V_reaction_free_energy_at_1_bar_kJ_mol": {"100 °C": 80.3, "200 °C": 100.5, "300 °C": 120.6, "400 °C": 140.7}, "paths": [{"whole_spin": "singlet", "tries": 200, "path": "The lowest found. A lower one may exist.", "stages": [{"saddle_between": "the reactants' complex and the product, by descents on the potential, whose saddle is like this one", "imaginary_mode_cm-1": "1244i", "enthalpy_over_the_free_reactants_at_298_K_kJ_mol": {"ωB97M-V": 88.0, "PW6B95-D3(BJ)": 88.5, "PBE0-D3(BJ)": 85.2, "r²SCAN-D4": 62.9, "range": "25.6 kJ/mol, 32% of their mean size", "signs": "agree"}, "of_which_zero_point_kJ_mol": -6.6, "entropy_at_298_K_J_mol_K": -201.6, "parting": ["H–O 1.23 Å, order 0.42"], "forming": ["Mo–O 2.29 Å, order 0.51", "H–O 1.17 Å, order 0.52"], "charge_on_the_first_reactants_atoms_e": 0.09, "structure_Å": "Mo 0.00 0.00 0.00; C 4.28 -0.54 1.14; H 4.45 0.55 1.16; H 5.15 -1.04 0.69; H 4.16 -0.87 2.18; C 3.00 -0.84 0.40; O 1.99 -0.15 0.74; C 2.96 -1.86 -0.56; H 3.87 -2.41 -0.79; C 1.76 -2.25 -1.17; C 1.77 -3.39 -2.16; H 2.76 -3.85 -2.26; H 1.04 -4.15 -1.84; H 1.43 -3.01 -3.14; O 0.62 -1.73 -0.98; C -0.65 4.30 -0.48; H 0.04 4.70 0.27; H -0.74 4.99 -1.33; H -1.63 4.18 0.01; C -0.17 2.94 -0.91; O -0.02 2.10 0.04; C 0.13 2.66 -2.24; H -0.03 3.42 -3.01; C 0.87 1.51 -2.54; C 1.51 1.32 -3.89; H 2.58 1.13 -3.76; H 1.36 2.18 -4.56; H 1.07 0.42 -4.36; O 1.10 0.59 -1.70; O -1.41 -0.10 -0.87; O -0.52 0.42 1.66; O -0.50 -1.80 1.32; H -0.59 -0.72 1.91; C 0.39 -2.76 1.68; C 0.35 -4.00 1.03; H -0.42 -4.17 0.28; C 1.28 -4.98 1.35; H 1.25 -5.95 0.84; C 2.26 -4.74 2.32; H 2.99 -5.52 2.57; C 2.28 -3.51 2.99; H 3.03 -3.32 3.76; C 1.35 -2.52 2.67; H 1.37 -1.56 3.18"}], "lowest_complexes_found": [{"what": "the reactants' complex", "enthalpy_over_the_free_reactants_at_298_K_kJ_mol": {"ωB97M-V": -52.6, "PW6B95-D3(BJ)": -51.3, "PBE0-D3(BJ)": -52.8, "r²SCAN-D4": -54.2, "range": "2.9 kJ/mol, 6% of their mean size", "signs": "agree"}, "entropy_at_298_K_J_mol_K": -184.2, "parting": ["H–O 0.98 Å, order 0.93"], "forming": ["Mo–O 3.81 Å, order 0.00", "H–O 1.91 Å, order 0.05"], "charge_on_the_first_reactants_atoms_e": 0.03}]}], "rates": {"°C": [100, 200, 300, 400], "log10_rate_constant_cm3_per_molecule_and_s": {"ωB97M-V": [-28.9, -26.5, -24.8, -23.6], "PW6B95-D3(BJ)": [-29.0, -26.5, -24.9, -23.7], "PBE0-D3(BJ)": [-28.5, -26.2, -24.6, -23.4], "r²SCAN-D4": [-25.4, -23.7, -22.5, -21.7], "range": [3.6, 2.8, 2.4, 2.0]}, "ωB97M-V_log10_chance_per_collision": [-19.3, -16.9, -15.3, -14.2], "ωB97M-V_limited_at_300_°C_by": "a saddle", "ωB97M-V_tunnelling_factor_at_the_highest_saddle": [3.2, 2.0, 1.6, 1.4]}, "run_times": ["search over shapes, conformers and spins, with the learned potential OrbMol-v2, 2 runs (31 to 44 atoms): 189 to 701 s each on 16 vCPUs (AMD EPYC).", "ωB97X-D3(BJ) relaxations and vibrations, and single points in four functionals, in PySCF, 3 runs (31 to 44 atoms): 3,719 to 36,918 s each on 32 vCPUs (AMD EPYC, Intel Xeon).", "search over shapes, conformers and spins, with the learned potential OrbMol-v2 (13 atoms): 37 s on 4 vCPUs (AMD EPYC).", "ωB97X-D3(BJ) relaxations and vibrations, and single points in four functionals, in PySCF (13 atoms): 454 s on 4 vCPUs (Intel Xeon).", "search for a reaction's path, with the learned potential OrbMol-v2 (44 atoms): 1,968 s on 16 vCPUs (Intel Xeon).", "ωB97X-D3(BJ) saddle search and vibrations, and single points in four functionals, in PySCF (44 atoms): 18,763 s on 32 vCPUs (AMD EPYC).", "ωB97X-D3(BJ) relaxation of a complex, its vibrations, and single points in four functionals, in PySCF (44 atoms): 19,079 s on 32 vCPUs (AMD EPYC).", "search for a reaction's path, with the learned potential OrbMol-v2 (44 atoms): 3,804 s on 32 vCPUs (AMD EPYC)."]}